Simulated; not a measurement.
{"material": "perovskite BaZrO₃ with 6 Ca for Ba in 8 formula units, with its cations in a quasi-random order, stress-free", "wanted": "its energy against competing phases", "series": ["perovskite BaZrO₃ with n times 1 Ca for Ba, with its cations in a quasi-random order, stress-free: the share changes", "perovskite BaMO₃ with 6 Ca for Ba in 8 formula units, with its cations in a quasi-random order, stress-free: M changes", "perovskite AZrO₃ with 6 Ca for A in 8 formula units, with its cations in a quasi-random order, stress-free: A changes"], "method": "Plane-wave PAW DFT in VASP 6.6.1 (a patched build, r10 and r13), at 0 K and without spin, in a neutral periodic cell, Ba₂Ca₆Zr₈O₂₄. It has a cutoff of 600 eV, mostly the GW potentials, a correction for Pulay stress, and 8 k-points, moved a quarter of a step off Γ. Its cations' order is the one in that cell whose pair correlations are nearest to a random alloy's. The learned potential PET-MAD searched for distortions from 34 shaken starts, and PBEsol relaxed its lowest minimum. As the cell repeats, its remaining Ba atoms form endless rows of sites under 4 Å apart. Each functional relaxed the atoms and the lattice itself, and went on downhill wherever a vibration at Γ was unstable, alone or with a strain, whose stiffness was taken from the learned potential. So only distortions with this cell's period were tried. Each other phase has its own search and relaxations, in a cell and on a k-mesh of its own. HSE06's energies are for the r²SCAN+rVV10 structures, as PBEsol's on a fine k-mesh plus the hybrid's change from it on a coarse one.", "definitions": "A formula unit is that of the undoped host, BaZrO₃, with its share of any added or missing atoms. Energies have no zero-point or thermal part, and no surfaces. A cell's framework is the bonds of the cations on Zr's sites, up to 1.3 times each one's mean length. The cell counts as its phase while it keeps most of the ideal framework's bonds, gains few others, and keeps roughly its shape, so it may be tilted, distorted, or rebuilt around a dopant. Coordinations are Hoppe's effective ones. Other compounds of these elements, which weren't tried, may lie lower.", "known_errors": ["These energies have no check against measurements for such oxides.", "In four cases, finer k-meshes moved these energies by up to 1.5 meV per formula unit (6% of that difference), and HSE06's by up to 4 meV (1% of that one).", "A doped cell is one arrangement, and not an average over them. So the arrangement, and the cell's shape, can decide the sign of a change, and of a trend with the share.", "The learned potential slightly favours polar forms. Of the first 135 cells that were searched again from another seed, two ended lower, by 1 and 4 meV per formula unit. "], "a_formula_unit_could_split_into": {"perovskite BaZrO₃": 0.25, "perovskite CaZrO₃": 0.75}, "its energy over the compounds into which it could split, in meV per formula unit": {"r²SCAN+rVV10": 140.6, "PBEsol": 119.1, "LDA": 129.6, "HSE06": 128.9, "methods_agree_on_the_sign": "yes"}, "each_phase_in_r²SCAN+rVV10": {"perovskite": {"space_group": "P4_2mc", "a_b_c_A": [4.061, 4.061, 4.052], "volume_per_formula_unit_A3": 66.83, "mean_bond_A_and_coordination": {"Ca": [2.455, 6.4], "Ba": [2.827, 9.6], "Zr": [2.097, 5.9]}, "framework's_bonds": {"ideal": 48, "lost": 0, "new": 0}, "largest_shift_from_an_ideal_site_A": 0.62, "HSE06_gap_eV": 5.31}, "perovskite BaZrO₃": {"space_group": "I4/mcm", "a_b_c_A": [4.192, 4.197, 4.192], "volume_per_formula_unit_A3": 73.77, "mean_bond_A_and_coordination": {"Ba": [2.96, 11.9], "Zr": [2.098, 6.0]}, "framework's_bonds": {"ideal": 24, "lost": 0, "new": 0}, "largest_shift_from_an_ideal_site_A": 0.1, "HSE06_gap_eV": 4.75}, "perovskite CaZrO₃": {"space_group": "Pnma", "a_b_c_A": [4.003, 4.003, 3.995], "volume_per_formula_unit_A3": 63.97, "mean_bond_A_and_coordination": {"Ca": [2.438, 6.3], "Zr": [2.098, 6.0]}, "framework's_bonds": {"ideal": 24, "lost": 0, "new": 0}, "largest_shift_from_an_ideal_site_A": 0.65, "HSE06_gap_eV": 5.68}}, "run_times": ["a search with the learned potential PET-MAD, 3 runs (20 to 40 atoms): 64 to 204 s each on 16 vCPUs (AMD EPYC, Intel Xeon).", "PBEsol relaxation in VASP, 2 runs (40 atoms): 273 to 449 s each on 32 vCPUs (AMD EPYC).", "PBEsol forces on displaced atoms in VASP, 6 runs (40 atoms): 955 to 1,994 s each on 32 vCPUs (AMD EPYC, Intel Xeon).", "r²SCAN+rVV10 relaxation in VASP (40 atoms): 1,720 s on 32 vCPUs (AMD EPYC).", "PBEsol permittivity and Born charges by perturbation theory in VASP, 2 runs (40 atoms): 1,880 to 1,947 s each on 32 vCPUs (AMD EPYC).", "r²SCAN+rVV10 forces on displaced atoms in VASP, 2 runs (40 atoms): 1,224 to 1,322 s each on 32 vCPUs (AMD EPYC).", "LDA relaxation in VASP (40 atoms): 385 s on 32 vCPUs (AMD EPYC).", "LDA forces on displaced atoms in VASP (40 atoms): 737 s on 32 vCPUs (Intel Xeon).", "r²SCAN+rVV10 relaxation under constant forces in VASP, 2 runs (40 atoms): 960 to 1,730 s each on 32 vCPUs (AMD EPYC).", "r²SCAN+rVV10 levels on a fine mesh in VASP (40 atoms): 790 s on 32 vCPUs (AMD EPYC).", "PBEsol relaxation under constant forces in VASP (40 atoms): 1,022 s on 32 vCPUs (AMD EPYC).", "PBEsol levels on a fine mesh in VASP, 2 runs (40 atoms): 321 to 854 s each on 32 vCPUs (AMD EPYC, Intel Xeon).", "LDA permittivity and Born charges by perturbation theory in VASP (40 atoms): 1,435 s on 32 vCPUs (AMD EPYC).", "LDA relaxation under constant forces in VASP (40 atoms): 630 s on 32 vCPUs (Intel Xeon).", "LDA levels on a fine mesh in VASP (40 atoms): 583 s on 32 vCPUs (AMD EPYC).", "HSE06 single point in VASP, 3 runs (20 to 40 atoms): 317 to 1,165 s each on 32 vCPUs (AMD EPYC).", "dielectric-dependent hybrid single point in VASP (40 atoms): 661 s on 32 vCPUs (AMD EPYC).", "PBEsol relaxation in VASP, 6 runs (20 atoms): 86 to 1,376 s each on 16 vCPUs (AMD EPYC, Intel Xeon).", "PBEsol forces on displaced atoms in VASP, 3 runs (20 atoms): 560 to 1,087 s each on 16 vCPUs (AMD EPYC).", "r²SCAN+rVV10 relaxation in VASP, 3 runs (20 atoms): 686 to 1,271 s each on 16 vCPUs (AMD EPYC, Intel Xeon).", "PBEsol permittivity and Born charges by perturbation theory in VASP, 2 runs (20 atoms): 764 to 784 s each on 16 vCPUs (AMD EPYC).", "r²SCAN+rVV10 forces on displaced atoms in VASP, 4 runs (20 atoms): 710 to 1,099 s each on 16 vCPUs (AMD EPYC).", "LDA relaxation in VASP, 2 runs (20 atoms): 154 to 296 s each on 16 vCPUs (AMD EPYC).", "LDA forces on displaced atoms in VASP, 2 runs (20 atoms): 442 to 508 s each on 16 vCPUs (AMD EPYC).", "PBEsol levels on a fine mesh in VASP, 2 runs (20 atoms): 126 to 147 s each on 16 vCPUs (AMD EPYC, Intel Xeon)."]}